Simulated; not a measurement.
{"material": "amorphous Si₆₄Mg₃₆ oxide", "family": "silicate, aluminate and oxynitride glasses", "design": {"Al": 0, "Mg": 36, "Sr": 0, "La": 0, "Y": 0, "Sc": 0, "Ta": 0, "Ti": 0, "nitrogen": 0}, "nominal_atomic_percent": {"Si": 24.24, "Mg": 13.64, "O": 62.12}, "method": "One small cell of this glass, which a learned potential quenched from the melt. r²SCAN in the DFT code relaxed the atoms without spin, in a cell whose volume the potential had set, and HSE06 was run on the result. A gap lies between a cell's highest filled and lowest empty levels at Γ, so tail and defect states count. The formation energy is from the elements' crystals and O₂ and N₂ molecules, with no correction. The quench is many orders of magnitude faster than any real melt's, and the glass has no hydrogen or pores, so a deposited film may be denser or lighter. This composition may crystallise or unmix when it is really melted.", "check_against_measurements": "None of these values has been checked against measurements.", "atoms_in_the_cell": {"Mg": 11, "O": 51, "Si": 20}, "shows_crystalline_order": false, "formation_energy_ev_per_atom": -2.924, "r2scan_gap_ev": 4.566, "hse06_gap_ev": 5.674, "relaxation": {"converged": true, "steps": 7, "energy_change_ev": -0.125, "largest_force_left_ev_per_angstrom": 0.025}, "structure_from_the_learned_potential": {"cubic_cell_side_angstrom": 10.361, "positions_angstrom": {"Mg": [[10.195, 2.76, 2.216], [3.643, 8.323, 4.049], [4.631, 4.934, 1.363], [0.687, 8.105, 2.245], [1.416, 0.493, 4.195], [2.795, 6.555, 0.004], [8.262, 6.94, 2.66], [0.532, 1.448, 8.19], [5.647, 5.528, 4.558], [2.095, 3.698, 0.05], [10.012, 4.191, 8.187]], "O": [[0.979, 10.139, 2.189], [1.651, 8.065, 0.049], [4.571, 9.075, 2.036], [2.045, 9.149, 5.066], [6.742, 2.382, 9.756], [0.698, 1.377, 6.239], [9.436, 8.135, 3.622], [4.332, 1.83, 5.748], [7.367, 7.744, 8.377], [8.657, 0.172, 4.174], [8.692, 2.424, 5.415], [0.821, 0.022, 9.698], [7.389, 5.223, 3.378], [8.952, 4.199, 1.472], [4.303, 3.295, 7.838], [1.528, 8.746, 7.713], [3.051, 0.429, 0.71], [2.649, 4.75, 6.437], [2.928, 5.191, 9.064], [5.058, 7.299, 5.229], [9.738, 8.174, 9.102], [1.068, 6.782, 5.923], [9.927, 9.004, 6.023], [5.699, 8.988, 10.007], [5.516, 1.128, 1.328], [9.259, 5.893, 7.664], [9.992, 6.533, 1.691], [1.04, 2.13, 0.868], [7.481, 0.085, 8.647], [9.041, 2.3, 8.38], [7.393, 8.589, 5.378], [4.98, 9.71, 4.881], [0.2, 4.106, 5.983], [1.606, 5.01, 4.01], [6.547, 2.025, 7.2], [6.338, 1.448, 4.185], [4.193, 3.233, 0.34], [4.199, 5.349, 3.262], [1.66, 3.098, 8.377], [8.372, 6.078, 10.09], [0.56, 2.297, 3.915], [6.281, 3.702, 1.556], [6.821, 7.779, 1.829], [5.578, 9.1, 7.306], [0.311, 4.714, 10.033], [8.218, 2.503, 2.918], [3.775, 0.869, 3.295], [5.796, 4.089, 5.726], [2.368, 7.299, 2.972], [4.642, 6.765, 0.639], [2.467, 5.121, 1.439]], "Si": [[1.432, 0.556, 0.834], [5.616, 2.54, 0.516], [9.61, 5.456, 0.586], [4.869, 0.932, 4.555], [7.628, 3.971, 2.419], [4.225, 0.287, 1.785], [0.862, 8.755, 9.211], [5.291, 2.902, 6.617], [10.34, 2.544, 5.416], [7.928, 1.594, 4.267], [8.853, 9.028, 4.804], [1.369, 5.231, 5.593], [6.548, 9.103, 8.63], [8.714, 6.937, 8.713], [5.513, 8.077, 1.014], [5.824, 8.596, 5.785], [1.089, 8.407, 6.158], [2.904, 4.091, 7.915], [2.642, 5.703, 2.951], [7.513, 1.726, 8.47]]}}, "structure_relaxed_by_dft": {"cubic_cell_side_angstrom": 10.361, "positions_angstrom": {"Mg": [[10.164, 2.751, 2.18], [3.552, 8.303, 4.158], [4.621, 4.937, 1.36], [0.71, 8.082, 2.186], [1.062, 0.415, 4.252], [2.845, 6.575, 10.319], [8.275, 6.935, 2.672], [0.533, 1.451, 8.176], [5.641, 5.515, 4.572], [2.077, 3.735, 0.032], [10.012, 4.208, 8.198]], "O": [[0.926, 10.142, 2.176], [1.657, 8.062, 0.099], [4.593, 9.081, 1.982], [1.924, 9.162, 5.1], [6.765, 2.458, 9.722], [0.619, 1.373, 6.217], [9.436, 8.15, 3.626], [4.353, 1.839, 5.717], [7.407, 7.756, 8.303], [8.86, 0.22, 4.254], [8.668, 2.509, 5.424], [0.833, 0.026, 9.704], [7.38, 5.219, 3.368], [8.936, 4.184, 1.474], [4.323, 3.282, 7.823], [1.474, 8.687, 7.754], [3.049, 0.459, 0.728], [2.683, 4.734, 6.424], [2.92, 5.172, 9.053], [5.057, 7.289, 5.263], [9.713, 8.182, 9.23], [1.117, 6.767, 5.909], [9.848, 8.918, 6.086], [5.754, 8.962, 9.985], [5.559, 1.105, 1.204], [9.351, 5.95, 7.693], [9.982, 6.519, 1.693], [1.038, 2.135, 0.862], [7.513, 0.101, 8.666], [9.055, 2.31, 8.37], [7.335, 8.672, 5.281], [4.866, 9.687, 4.911], [0.224, 4.117, 6.006], [1.628, 5.002, 4.001], [6.553, 2.006, 7.198], [6.425, 1.268, 4.269], [4.196, 3.245, 0.328], [4.206, 5.377, 3.264], [1.657, 3.089, 8.354], [8.353, 6.064, 10.083], [0.49, 2.325, 3.904], [6.265, 3.69, 1.574], [6.849, 7.78, 1.828], [5.618, 9.153, 7.296], [0.294, 4.712, 10.038], [8.19, 2.479, 2.921], [3.906, 0.924, 3.232], [5.834, 4.055, 5.7], [2.363, 7.308, 2.993], [4.669, 6.766, 0.628], [2.481, 5.156, 1.427]], "Si": [[1.435, 0.569, 0.848], [5.623, 2.56, 0.483], [9.587, 5.451, 0.581], [4.88, 0.908, 4.551], [7.616, 3.962, 2.423], [4.279, 0.291, 1.745], [0.848, 8.745, 9.268], [5.311, 2.892, 6.601], [10.314, 2.593, 5.415], [7.983, 1.591, 4.297], [8.842, 9.021, 4.812], [1.401, 5.212, 5.585], [6.594, 9.112, 8.613], [8.733, 6.948, 8.737], [5.551, 8.068, 0.999], [5.792, 8.615, 5.782], [1.025, 8.366, 6.202], [2.915, 4.073, 7.901], [2.653, 5.715, 2.941], [7.528, 1.736, 8.463]]}}, "run_times": ["a learned potential's quench at 7 K/ps in LAMMPS, 4 melts to a run, 4 runs (399 to 401 atoms): 3,421 to 4,757 s each on 4 vCPUs (AMD EPYC).", "a learned potential's quench of 6 small cells in LAMMPS (79 atoms): 209 s on 4 vCPUs (Intel Xeon).", "r²SCAN relaxation, 6 runs (79 to 82 atoms): 19 to 27 s each on 16 vCPUs (AMD EPYC).", "r²SCAN single point, 6 runs (79 to 82 atoms): 5 to 21 s each on 16 vCPUs (AMD EPYC, Intel Xeon).", "HSE06 single point, 6 runs (79 to 82 atoms): 12 to 26 s each on 16 vCPUs (AMD EPYC)."]}